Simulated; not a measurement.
{"series": "Guests on Se's site in MgZnSe2 (P-4m2)", "what_changes": "the guest", "about": "These values are gathered from the members' own records, and the series may have further members that aren't given here. A pair of members is compared in the methods that have both. The methods disagree on it if two put it in opposite orders, each by more than any stated margin, and it's otherwise too close to tell if one is within that margin. Signs are counted likewise. A percentage is null where the mean size is within the margin. Agreement between methods doesn't show that they're right.", "quantities": [{"quantity": "the donor level, at which it stops being positive, in eV below the conduction-band bottom", "methods_and_checks": ["Each member is one guest atom in a supercell at one k-point, corrected for the cell's size, and usually by a larger cell in r²SCAN, which in narrow gaps has four. With VASP its structures were searched for in PBEsol and relaxed in r²SCAN, with rVV10 where that is named. The hybrids HSE06 and DD-RSH-CAM, in our DFT code, start mainly from those and from each other's, and r²SCAN's levels are set against HSE06's band edges, so the three aren't independent. Spin–orbit coupling is left out. Where an element has several sites, members may be on different ones. A value that isn't settled is left out, and the members' own records have further doubts. On 104 measured levels r²SCAN was 14% of the gap off on average, which passed our mark. It missed on 3d metals on a site and in Ge. On 105 measured levels HSE06 was 13% of the gap off on average, which passed our mark. It missed on 3d metals on a site, on interstitials and in Ge. On 98 measured levels DD-RSH-CAM was 16% of the gap off on average, which passed our mark. It missed on 3d metals on a site, on interstitials, in Ge, on single acceptors, on interstitial hydrogen and on 3d metals. The tests of the method as it's run here weren't blind: the calculation, and our rules for which values count, were refined after results on those cases had been seen, though nothing was fitted to them. In earlier blind tests against measurement, all three passed our mark on hydrogen and missed it on single donors, and r²SCAN passed it on 3d metals and missed it on single acceptors. A level in the gap is never negative, so the tally of signs says nothing here."], "members": [{"member": "H", "note": "It is (+1/−1) in each method.", "r²SCAN+rVV10": 0.53, "HSE06": 0.43, "DD-RSH-CAM": 0.79}, {"member": "N", "note": "It is (+1/−1) in HSE06. None is counted, though there may be one, in r²SCAN+rVV10.", "HSE06": 2.55, "DD-RSH-CAM": 3.15}, {"member": "O", "note": "It is (+2/0) in DD-RSH-CAM. None was found in r²SCAN+rVV10 and HSE06.", "DD-RSH-CAM": 3.58}, {"member": "F", "note": "It is (+1/−1) in each method.", "r²SCAN+rVV10": 0.55, "HSE06": 0.42, "DD-RSH-CAM": 0.79}, {"member": "Si", "note": "It is (+2/0) in each method. It was also given starting structures that our other runs suggested, which other members may have lacked.", "r²SCAN+rVV10": 2.02, "HSE06": 1.84, "DD-RSH-CAM": 2.24}, {"member": "P", "note": "It is (+2/0) in r²SCAN+rVV10.", "r²SCAN+rVV10": 2.77, "HSE06": 2.55, "DD-RSH-CAM": 2.95}, {"member": "S", "note": "It is (+2/0) in DD-RSH-CAM. None was found in r²SCAN+rVV10 and HSE06.", "DD-RSH-CAM": 3.68}, {"member": "Cl", "note": "It is (+1/−1) in DD-RSH-CAM. A hydrogen-like model gives it in r²SCAN+rVV10 and HSE06.", "r²SCAN+rVV10": 0.04, "HSE06": 0.04, "DD-RSH-CAM": 0.09}, {"member": "Ge", "note": "It was also given starting structures that our other runs suggested, which other members may have lacked.", "r²SCAN+rVV10": 2.02, "HSE06": 1.92, "DD-RSH-CAM": 2.25}, {"member": "As", "note": "It was also given starting structures that our other runs suggested, which other members may have lacked.", "r²SCAN+rVV10": 2.69, "HSE06": 2.49, "DD-RSH-CAM": 2.9}, {"member": "Br", "note": "A hydrogen-like model gives it in each method.", "r²SCAN+rVV10": 0.04, "HSE06": 0.04, "DD-RSH-CAM": 0.04}, {"member": "Sn", "note": "It was also given starting structures that our other runs suggested, which other members may have lacked.", "r²SCAN+rVV10": 1.62, "HSE06": 1.62, "DD-RSH-CAM": 1.97}, {"member": "Sb", "note": "It was also given starting structures that our other runs suggested, which other members may have lacked.", "r²SCAN+rVV10": 2.33, "HSE06": 2.2, "DD-RSH-CAM": 2.61}, {"member": "Te", "note": "It is (+2/0) in HSE06 and DD-RSH-CAM. It rests on a trapped carrier's orbital in r²SCAN+rVV10.", "r²SCAN+rVV10": 2.75, "HSE06": 2.91, "DD-RSH-CAM": 3.35}, {"member": "I", "note": "A hydrogen-like model gives it in each method.", "r²SCAN+rVV10": 0.04, "HSE06": 0.04, "DD-RSH-CAM": 0.04}, {"member": "Bi", "r²SCAN+rVV10": 1.94, "HSE06": 1.87, "DD-RSH-CAM": 2.29}], "agreement": {"margin": 0.05, "all methods": {"on_each_member's_sign": {"agree": 11, "disagree": 0, "too_close_to_tell": 3}, "on_each_pair's_order": {"agree": 81, "disagree": 0, "too_close_to_tell": 10}}, "HSE06 against DD-RSH-CAM": {"on_each_member's_sign": {"agree": 11, "disagree": 0, "too_close_to_tell": 3}, "on_each_pair's_order": {"agree": 82, "disagree": 0, "too_close_to_tell": 9}, "mean_difference": -0.324, "mean_absolute_difference_as_percent_of_the_mean_size": 17.8, "mean_absolute_difference_in_changes_between_members_as_percent_of_their_mean_size": 13.3}, "r²SCAN+rVV10 against DD-RSH-CAM": {"on_each_member's_sign": {"agree": 10, "disagree": 0, "too_close_to_tell": 3}, "on_each_pair's_order": {"agree": 69, "disagree": 0, "too_close_to_tell": 9}, "mean_difference": -0.228, "mean_absolute_difference_as_percent_of_the_mean_size": 13.3, "mean_absolute_difference_in_changes_between_members_as_percent_of_their_mean_size": 12.8}}}, {"quantity": "the acceptor level, at which it turns negative, in eV above the valence-band top", "methods_and_checks": ["Each member is one guest atom in a supercell at one k-point, corrected for the cell's size, and usually by a larger cell in r²SCAN, which in narrow gaps has four. With VASP its structures were searched for in PBEsol and relaxed in r²SCAN, with rVV10 where that is named. The hybrids HSE06 and DD-RSH-CAM, in our DFT code, start mainly from those and from each other's, and r²SCAN's levels are set against HSE06's band edges, so the three aren't independent. Spin–orbit coupling is left out. Where an element has several sites, members may be on different ones. A value that isn't settled is left out, and the members' own records have further doubts. On 104 measured levels r²SCAN was 14% of the gap off on average, which passed our mark. It missed on 3d metals on a site and in Ge. On 105 measured levels HSE06 was 13% of the gap off on average, which passed our mark. It missed on 3d metals on a site, on interstitials and in Ge. On 98 measured levels DD-RSH-CAM was 16% of the gap off on average, which passed our mark. It missed on 3d metals on a site, on interstitials, in Ge, on single acceptors, on interstitial hydrogen and on 3d metals. The tests of the method as it's run here weren't blind: the calculation, and our rules for which values count, were refined after results on those cases had been seen, though nothing was fitted to them. In earlier blind tests against measurement, all three passed our mark on hydrogen and missed it on single donors, and r²SCAN passed it on 3d metals and missed it on single acceptors. A level in the gap is never negative, so the tally of signs says nothing here."], "members": [{"member": "H", "note": "It is (+1/−1) in each method.", "r²SCAN+rVV10": 2.41, "HSE06": 2.51, "DD-RSH-CAM": 2.97}, {"member": "B", "r²SCAN+rVV10": 1.47, "HSE06": 1.5, "DD-RSH-CAM": 2.09}, {"member": "N", "note": "It is (+1/−1) in HSE06. It rests on a trapped carrier's orbital in r²SCAN+rVV10.", "r²SCAN+rVV10": 0.53, "HSE06": 0.39, "DD-RSH-CAM": 0.95}, {"member": "O", "note": "None was found in r²SCAN+rVV10 and HSE06. None is counted, though there may be one, in DD-RSH-CAM."}, {"member": "F", "note": "It is (+1/−1) in each method.", "r²SCAN+rVV10": 2.4, "HSE06": 2.52, "DD-RSH-CAM": 2.96}, {"member": "Si", "note": "It was also given starting structures that our other runs suggested, which other members may have lacked.", "r²SCAN+rVV10": 1.78, "HSE06": 1.81, "DD-RSH-CAM": 2.28}, {"member": "P", "r²SCAN+rVV10": 1.06, "HSE06": 1.01, "DD-RSH-CAM": 1.43}, {"member": "S", "note": "None was found in r²SCAN+rVV10 and HSE06. None is counted, though there may be one, in DD-RSH-CAM."}, {"member": "Cl", "note": "It is (+1/−1) in DD-RSH-CAM. None was found in r²SCAN+rVV10 and HSE06.", "DD-RSH-CAM": 3.66}, {"member": "Ge", "note": "It was also given starting structures that our other runs suggested, which other members may have lacked.", "r²SCAN+rVV10": 1.87, "HSE06": 1.91, "DD-RSH-CAM": 2.39}, {"member": "As", "note": "It was also given starting structures that our other runs suggested, which other members may have lacked.", "r²SCAN+rVV10": 1.23, "HSE06": 1.22, "DD-RSH-CAM": 1.63}, {"member": "Br", "note": "None was found in each method."}, {"member": "Sn", "note": "It was also given starting structures that our other runs suggested, which other members may have lacked.", "r²SCAN+rVV10": 2.03, "HSE06": 2.14, "DD-RSH-CAM": 2.57}, {"member": "Sb", "note": "It was also given starting structures that our other runs suggested, which other members may have lacked.", "r²SCAN+rVV10": 1.61, "HSE06": 1.58, "DD-RSH-CAM": 2.0}, {"member": "Te", "note": "None was found in each method."}, {"member": "I", "note": "None was found in each method."}, {"member": "Bi", "r²SCAN+rVV10": 1.83, "HSE06": 1.79, "DD-RSH-CAM": 2.2}], "agreement": {"margin": 0.05, "all methods": {"on_each_member's_sign": {"agree": 11, "disagree": 0}, "on_each_pair's_order": {"agree": 51, "disagree": 1, "too_close_to_tell": 3}}, "r²SCAN+rVV10 against DD-RSH-CAM": {"on_each_member's_sign": {"agree": 11, "disagree": 0}, "on_each_pair's_order": {"agree": 51, "disagree": 1, "too_close_to_tell": 3}, "mean_difference": -0.477, "mean_absolute_difference_as_percent_of_the_mean_size": 22.4, "mean_absolute_difference_in_changes_between_members_as_percent_of_their_mean_size": 14.5}, "HSE06 against DD-RSH-CAM": {"on_each_member's_sign": {"agree": 11, "disagree": 0}, "on_each_pair's_order": {"agree": 52, "disagree": 1, "too_close_to_tell": 2}, "mean_difference": -0.463, "mean_absolute_difference_as_percent_of_the_mean_size": 21.7, "mean_absolute_difference_in_changes_between_members_as_percent_of_their_mean_size": 9.0}}}, {"quantity": "formation energy from the elements at 0 K, with the Fermi level in mid-gap, in eV", "methods_and_checks": ["The guest comes from its element at 0 K, and any atom that it replaces returns to its own, so no compound limits their chemical potentials. The Fermi level is in the middle of HSE06's gap, and each method has its own lowest charge there. The elements have r²SCAN's structures and magnetic orders in each method, but for weak moments and moves worth under 0.05 eV, and any change that r²SCAN found in a larger supercell is added in each. Unless it's noted otherwise, the r²SCAN and rev-vdW-DF2 values are VASP's, shifted by our DFT code's difference from it on single points in r²SCAN. The HSE06 value comes from the same code and supercells as its levels, with no dispersion forces. The rev-vdW-DF2 value comes from single points in VASP on r²SCAN's structures and spins, at each charge within 0.5 eV of the lowest in r²SCAN. HSE06's and rev-vdW-DF2's formation energies haven't been checked against measurements."], "members": [{"member": "H", "r²SCAN+rVV10": 2.9, "HSE06": 2.71, "rev-vdW-DF2": 2.54}, {"member": "N", "r²SCAN+rVV10": 2.4, "HSE06": 2.65, "rev-vdW-DF2": 1.94}, {"member": "O", "r²SCAN+rVV10": -1.21, "HSE06": -1.08, "rev-vdW-DF2": -1.67}, {"member": "F", "r²SCAN+rVV10": -2.32, "HSE06": -2.4, "rev-vdW-DF2": -2.46}, {"member": "Si", "note": "It was also given starting structures that our other runs suggested, which other members may have lacked.", "r²SCAN+rVV10": 4.69, "HSE06": 4.84, "rev-vdW-DF2": 4.36}, {"member": "P", "r²SCAN+rVV10": 2.21, "HSE06": 2.27, "rev-vdW-DF2": 2.0}, {"member": "S", "r²SCAN+rVV10": -0.28, "HSE06": -0.25, "rev-vdW-DF2": -0.39}, {"member": "Cl", "r²SCAN+rVV10": -0.59, "HSE06": -0.41, "rev-vdW-DF2": -0.68}, {"member": "Ge", "note": "It was also given starting structures that our other runs suggested, which other members may have lacked.", "r²SCAN+rVV10": 4.28, "HSE06": 4.41, "rev-vdW-DF2": 3.98}, {"member": "As", "note": "It was also given starting structures that our other runs suggested, which other members may have lacked.", "r²SCAN+rVV10": 2.38, "HSE06": 2.46, "rev-vdW-DF2": 2.24}, {"member": "Br", "r²SCAN+rVV10": 0.04, "HSE06": 0.02, "rev-vdW-DF2": 0.0}, {"member": "Sn", "note": "It was also given starting structures that our other runs suggested, which other members may have lacked.", "r²SCAN+rVV10": 4.55, "HSE06": 4.66, "rev-vdW-DF2": 4.07}, {"member": "Sb", "note": "It was also given starting structures that our other runs suggested, which other members may have lacked.", "r²SCAN+rVV10": 3.14, "HSE06": 3.25, "rev-vdW-DF2": 3.04}, {"member": "Te", "r²SCAN+rVV10": 0.87, "HSE06": 0.88, "rev-vdW-DF2": 0.9}, {"member": "I", "r²SCAN+rVV10": 0.72, "HSE06": 0.74, "rev-vdW-DF2": 0.7}, {"member": "Bi", "r²SCAN+rVV10": 3.57, "HSE06": 3.68, "rev-vdW-DF2": 3.45}], "agreement": {"margin": 0.1, "all methods": {"on_each_member's_sign": {"agree": 15, "disagree": 0, "too_close_to_tell": 1}, "on_each_pair's_order": {"agree": 116, "disagree": 1, "too_close_to_tell": 3}}, "HSE06 against r²SCAN+rVV10": {"on_each_member's_sign": {"agree": 15, "disagree": 0, "too_close_to_tell": 1}, "on_each_pair's_order": {"agree": 118, "disagree": 0, "too_close_to_tell": 2}, "mean_difference": 0.0675, "mean_absolute_difference_as_percent_of_the_mean_size": 4.6, "mean_absolute_difference_in_changes_between_members_as_percent_of_their_mean_size": 4.7}, "rev-vdW-DF2 against r²SCAN+rVV10": {"on_each_member's_sign": {"agree": 15, "disagree": 0, "too_close_to_tell": 1}, "on_each_pair's_order": {"agree": 117, "disagree": 0, "too_close_to_tell": 3}, "mean_difference": -0.208, "mean_absolute_difference_as_percent_of_the_mean_size": 9.4, "mean_absolute_difference_in_changes_between_members_as_percent_of_their_mean_size": 7.6}}}, {"quantity": "its charge with the Fermi level in mid-gap", "methods_and_checks": ["Each member is one guest atom in a supercell at one k-point, corrected for the cell's size, and usually by a larger cell in r²SCAN, which in narrow gaps has four. With VASP its structures were searched for in PBEsol and relaxed in r²SCAN, with rVV10 where that is named. The hybrids HSE06 and DD-RSH-CAM, in our DFT code, start mainly from those and from each other's, and r²SCAN's levels are set against HSE06's band edges, so the three aren't independent. Spin–orbit coupling is left out. Where an element has several sites, members may be on different ones. A value that isn't settled is left out, and the members' own records have further doubts. On 104 measured levels r²SCAN was 14% of the gap off on average, which passed our mark. It missed on 3d metals on a site and in Ge. On 105 measured levels HSE06 was 13% of the gap off on average, which passed our mark. It missed on 3d metals on a site, on interstitials and in Ge. On 98 measured levels DD-RSH-CAM was 16% of the gap off on average, which passed our mark. It missed on 3d metals on a site, on interstitials, in Ge, on single acceptors, on interstitial hydrogen and on 3d metals. The tests of the method as it's run here weren't blind: the calculation, and our rules for which values count, were refined after results on those cases had been seen, though nothing was fitted to them. In earlier blind tests against measurement, all three passed our mark on hydrogen and missed it on single donors, and r²SCAN passed it on 3d metals and missed it on single acceptors. In the tallies, a charge of 0 or two equal charges count as too close to tell."], "members": [{"member": "H", "r²SCAN+rVV10": 1.0, "HSE06": 1.0, "DD-RSH-CAM": 1.0}, {"member": "N", "r²SCAN+rVV10": -1.0, "HSE06": -1.0, "DD-RSH-CAM": -1.0}, {"member": "O", "r²SCAN+rVV10": 0.0, "HSE06": 0.0, "DD-RSH-CAM": 0.0}, {"member": "F", "r²SCAN+rVV10": 1.0, "HSE06": 1.0, "DD-RSH-CAM": 1.0}, {"member": "Si", "note": "It was also given starting structures that our other runs suggested, which other members may have lacked.", "r²SCAN+rVV10": 0.0, "HSE06": 0.0, "DD-RSH-CAM": 0.0}, {"member": "P", "r²SCAN+rVV10": -1.0, "HSE06": -1.0, "DD-RSH-CAM": -1.0}, {"member": "S", "r²SCAN+rVV10": 0.0, "HSE06": 0.0, "DD-RSH-CAM": 0.0}, {"member": "Cl", "r²SCAN+rVV10": 1.0, "HSE06": 1.0, "DD-RSH-CAM": 1.0}, {"member": "Ge", "note": "It was also given starting structures that our other runs suggested, which other members may have lacked.", "r²SCAN+rVV10": 0.0, "HSE06": 0.0, "DD-RSH-CAM": 0.0}, {"member": "As", "note": "It was also given starting structures that our other runs suggested, which other members may have lacked.", "r²SCAN+rVV10": -1.0, "HSE06": -1.0, "DD-RSH-CAM": -1.0}, {"member": "Br", "r²SCAN+rVV10": 1.0, "HSE06": 1.0, "DD-RSH-CAM": 1.0}, {"member": "Sn", "note": "It was also given starting structures that our other runs suggested, which other members may have lacked.", "r²SCAN+rVV10": 0.0, "HSE06": 0.0, "DD-RSH-CAM": 0.0}, {"member": "Sb", "note": "It was also given starting structures that our other runs suggested, which other members may have lacked.", "r²SCAN+rVV10": 0.0, "HSE06": 0.0, "DD-RSH-CAM": 0.0}, {"member": "Te", "r²SCAN+rVV10": 0.0, "HSE06": 0.0, "DD-RSH-CAM": 0.0}, {"member": "I", "r²SCAN+rVV10": 1.0, "HSE06": 1.0, "DD-RSH-CAM": 1.0}, {"member": "Bi", "r²SCAN+rVV10": 0.0, "HSE06": 0.0, "DD-RSH-CAM": 0.0}], "agreement": {"all methods": {"on_each_member's_sign": {"agree": 8, "disagree": 0, "too_close_to_tell": 8}, "on_each_pair's_order": {"agree": 79, "disagree": 0, "too_close_to_tell": 41}}, "HSE06 against r²SCAN+rVV10": {"on_each_member's_sign": {"agree": 8, "disagree": 0, "too_close_to_tell": 8}, "on_each_pair's_order": {"agree": 79, "disagree": 0, "too_close_to_tell": 41}, "mean_difference": 0.0, "mean_absolute_difference_as_percent_of_the_mean_size": 0.0, "mean_absolute_difference_in_changes_between_members_as_percent_of_their_mean_size": 0.0}, "DD-RSH-CAM against r²SCAN+rVV10": {"on_each_member's_sign": {"agree": 8, "disagree": 0, "too_close_to_tell": 8}, "on_each_pair's_order": {"agree": 79, "disagree": 0, "too_close_to_tell": 41}, "mean_difference": 0.0, "mean_absolute_difference_as_percent_of_the_mean_size": 0.0, "mean_absolute_difference_in_changes_between_members_as_percent_of_their_mean_size": 0.0}}}, {"quantity": "the distance from the guest to its nearest atom at that charge, in Å", "methods_and_checks": ["It is VASP's, in the first supercell, after a search in PBEsol, and wasn't checked against measurement. Each functional relaxes from the last one's structure, and stops once it's predicted to gain under 8 meV more (16 in r²SCAN, after its first step), so distances may be a few hundredths of an Å off its own minimum, or still the last one's."], "members": [{"member": "H", "r²SCAN+rVV10": 1.91}, {"member": "N", "r²SCAN+rVV10": 1.96}, {"member": "O", "r²SCAN+rVV10": 2.04}, {"member": "F", "r²SCAN+rVV10": 1.9}, {"member": "Si", "note": "It was also given starting structures that our other runs suggested, which other members may have lacked.", "r²SCAN+rVV10": 2.37}, {"member": "P", "r²SCAN+rVV10": 2.29}, {"member": "S", "r²SCAN+rVV10": 2.37}, {"member": "Cl", "r²SCAN+rVV10": 2.47}, {"member": "Ge", "note": "It was also given starting structures that our other runs suggested, which other members may have lacked.", "r²SCAN+rVV10": 2.41}, {"member": "As", "note": "It was also given starting structures that our other runs suggested, which other members may have lacked.", "r²SCAN+rVV10": 2.37}, {"member": "Br", "r²SCAN+rVV10": 2.64}, {"member": "Sn", "note": "It was also given starting structures that our other runs suggested, which other members may have lacked.", "r²SCAN+rVV10": 2.54}, {"member": "Sb", "note": "It was also given starting structures that our other runs suggested, which other members may have lacked.", "r²SCAN+rVV10": 2.55}, {"member": "Te", "r²SCAN+rVV10": 2.6}, {"member": "I", "r²SCAN+rVV10": 2.81}, {"member": "Bi", "r²SCAN+rVV10": 2.61}]}]}